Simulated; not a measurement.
{"formula": "LiCmTe2", "space_group": "R-3m", "property": "magnetic ordering temperature, exchange couplings and magnons", "method": {"name": "r²SCAN+rVV10 fit to collinear orders' energies, with a classical Monte Carlo", "program": "The DFT code and UppASD 6.0.2", "known_error": "Our tests had too few crystals with such spins to give its error."}, "notes": ["These values belong to the calculated collinear order, which may well not be the real one, and another order would have others.", "The couplings are from the energies of collinear orders, with the relaxed crystal held. 16 runs were made, in cells of up to 16 atoms. The k-meshes have 24 to 49 points.", "The Curie–Weiss temperature is much rougher than an ordering temperature, and can have the wrong sign where couplings compete.", "With the same couplings, quantum spins S would have mean-field and Curie–Weiss temperatures (S + 1)/S times as large as these classical ones.", "The remaining notes are on the crystal's structure and ground state.", "Nearly all the compounds of Cm from which the hull is built are copies of like elements' compounds, so a missing competing phase is likelier than usual.", "The gap in r²SCAN+rVV10 is typically 20 to 30% too narrow, by our tests.", "With spin–orbit coupling a gap in r²SCAN+rVV10 is usually too narrow, so it needn't be nearer the real one than the gap without.", "r²SCAN+rVV10 can choose the wrong magnetic order, or give one to a crystal that really has none."], "caution": "Some of these results are doubtful; see the notes after them.", "structure": {"cell": {"a": 4.394, "c": 21.098}, "sites": [["Li", "3a", 0, 0, 0], ["Cm", "3b", 0, 0, 0.5], ["Te", "6c", 0, 0, 0.253]], "relaxed_in": "r²SCAN+rVV10", "starting_structure": "a guess, made by putting other elements into another crystal's structure, with its cell estimated from like compounds, by learned potentials and a fit to DFT's volumes"}, "values": {"neel_temperature_K": null}, "ground_state": {"method": "r²SCAN+rVV10", "program": "dft", "energy_above_hull_meV_per_atom": 0, "magnetic_order": "antiferromagnetic"}, "notes_on_the_results": {"notes": ["Because of the f moments of Cm, none of the figures below is given as a value.", "They are fitted to E = −Σ J e·e over pairs of unit vectors, so a positive J favours parallel spins. There are 5 couplings, out to 8.8 Å, which take in those of longer bonds. Of the couplings, 2 are too small to tell from none, and taken as none. The fit misses the energies by 0.20 meV per spin, where those energies span 4.6 meV per spin. So large a misfit could hide weak couplings that matter, so the results are rough. The spins are Cm 7.0 μB, by the orders' net moments. Spin–orbit coupling is left out, and the functional describes the f moments of Cm badly, so what follows may be far from the truth.", "The chief couplings in meV, each with the first atom's number of such neighbours and how their spins lie: Cm–Cm −0.89 (6 at 4.39 Å, 67% opposed), −0.13 (6 at 7.48 Å, 33% opposed), −0.13 (6 at 8.79 Å, parallel).", "All of one atom's couplings add up to: Cm +0.76 meV. In such a sum each counts as positive where it favours this order. In the model, parallel spins lie 3.8 meV per spin above this order, with the structure held.", "Cooled in UppASD, the model ends in a spiral or canted state, 1.1 meV per spin below this order. That gain is 75.2% of the cooled state's energy. In that state the Cm–Cm pairs at 4.39 Å that are parallel in this order have a mean cosine of −0.50, and the Cm–Cm pairs at 4.39 Å that are opposed in this order have a mean cosine of −0.50.", "In a classical Monte Carlo (UppASD) the cooled state orders at 4.6 K, against 12 K in mean field. That state isn't the collinear order that was calculated. In one direction its order has next to no stiffness, since its layers or chains are hardly coupled or since couplings cancel, and a lone layer or chain of such spins never quite orders. So the Monte Carlo's figure is only an estimate: the temperature at which the order spreads across the finite sample that was simulated, or across one of its layers. Whether and where the real crystal orders would depend on its anisotropy and on quantum fluctuations, which are left out. The Curie–Weiss temperature is −27 K for these classical spins."]}, "run_times": {"this_property": ["r²SCAN+rVV10 single point, 6 runs (8 atoms, spin-polarised): from 30 s (49 k-points) to 61 s (48 k-points) on 4 vCPUs (Intel Xeon), summing to 4.4 min.", "r²SCAN+rVV10 single point, 10 runs (16 atoms, spin-polarised): from 16 s to 48 s (both of those: 24 k-points) on 16 vCPUs, summing to 5.0 min.", "UppASD, classical Heisenberg Monte Carlo temperature scan with the model's ground state (2 spins and 18 couplings per cell, supercells of some thousands of spins): 45 s on 16 vCPUs (Intel Xeon).", "Together these used 1.8 vCPU-hours."]}}